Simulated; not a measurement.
{"formula": "CsTiSe3", "space_group": "P-1", "property": "Bader charges", "method": {"name": "r²SCAN+rVV10, with Bader's analysis of the density", "program": "our DFT code", "known_error": "In our tests on over 100 crystals, our DFT code's and VASP's mean charges of an element differed by 0.01 e in the median, and by about 0.3 e at most, in perchlorates, where our DFT code's match a calculation with all the electrons."}, "notes": ["Sites are numbered by element in the order of the structure's list, and are given only where an element's atoms differ by 0.05 e or more.", "A Bader charge is not an oxidation state: in a salt it's usually smaller, and in an alloy it also counts how the atoms share the space.", "Our own script averages the atoms' charges, and gives any maximum of the density on a bond between two like atoms of a non-metal or metalloid to those atoms."], "caution": "The crystal's structure or ground state is in some doubt; see the notes after the results.", "structure": {"cell": {"a": 6.605, "b": 6.875, "c": 8.066, "alpha": 91.42, "beta": 114.04, "gamma": 110.29}, "sites": [["Cs", "2i", 0.2246, 0.163, 0.3858], ["Ti", "2i", 0.2227, 0.507, 0.9326], ["Se", "2i", 0.1944, 0.6066, 0.6269], ["Se", "2i", 0.219, 0.6789, 0.2014], ["Se", "2i", 0.3507, 0.2177, 0.9789]], "relaxed_in": "r²SCAN+rVV10", "starting_structure": "a guess, made by putting other elements into another crystal's structure, and relaxing or resizing it with learned potentials"}, "values": {"mean_charges_e": {"Cs": 0.8, "Ti": 1.7, "Se": -0.83}, "charges_of_unlike_sites_e": {"Se1": -0.59, "Se2": -0.98, "Se3": -0.93}, "mean_basin_volumes_Å3": {"Cs": 37.5, "Ti": 10.5, "Se": 35.3}}, "ground_state": {"method": "r²SCAN+rVV10", "program": "our DFT code", "energy_above_hull_meV_per_atom": 10, "magnetic_order": "none"}, "notes_on_the_results": {"notes": ["The remaining notes are on the crystal's structure and ground state.", "The crystal's relaxation moved far from the starting structure.", "At its size, the gap in r²SCAN+rVV10 is typically 20 to 40% too narrow, by our tests, and can be under half the real one."]}, "run_times": {"this_property": ["Our DFT code, r²SCAN+rVV10 single point with Bader charges (10 atoms, 144 k-points): 31 s on 16 vCPUs (Intel Xeon)."]}}